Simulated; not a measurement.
{"material": "Imm2 Cu₂SnTe₃(010) on Ia-3 Dy₂O₃(110)", "family": "metals on semiconductors and insulators", "design": {"substrate": "Dy2O3", "film": "Cu2SnTe3", "fit": 1}, "method": "One abrupt interface between two stoichiometric slabs in vacuum, at 0 K, with the film strained to the substrate. Indices are on the axes of each space group's standard setting. Each crystal was relaxed beforehand in r²SCAN+rVV10 in VASP. The learned potential PET-MAD ranked its faces and endings, and with D3 chose the arrangement, and but for magnetic metals and some other magnets set the film's thinning and inner displacements and each slab's far face, which DFT holds as they are. r²SCAN+rVV10 in our DFT code (PAW, 480 eV, dipole correction) relaxed up to 6 Å on each side of the interface, and the same atoms of each slab alone, for up to three pairs of endings. The values are those of the pair with the highest work of separation less the cost of its two cuts, which is the potential's less what the bare slabs gain in DFT. Band edges are those of the unstrained bulk crystals in HSE06, plus any spin–orbit shift from r²SCAN in VASP, lined up by the atoms' potentials in each slab's middle, and followed to the interface along any field there.", "check_against_measurements": {"summary": "The barriers were compared with published measurements on 249 pairs, whatever face was measured and with a pair's two barriers related by its measured gap, and were 0.45 eV off for electrons and 0.53 for holes (root mean square), with the largest misses on wide gaps. Their differences between two substrates under one metal beat predicting none, though for electrons only narrowly without the gaps of over 5 eV, but those between two metals on one substrate didn't: they were 0.44 eV off against 0.38, though 70% of those measured at 0.2 eV or more had the right sign. The works were compared with those of 62 pairs, mostly from liquid drops on ceramics or glass and then raised by 28% (the median by which the solid metals' calculated surface energies exceed their liquids' measured surface tensions), and were 0.76 J/m² too high on average, most of all on nitrides, SiC and diamond, and their differences were worse than predicting none (1.04 against 0.54 J/m²). The dipole is unchecked. Where two metals' barriers were calculated to differ by 0.65 eV or more, the measured difference was typically a third of that, so a ranking of metals is the calculation's, and may not hold in real contacts. The 25 electron barriers that were calculated at 0.6 eV or less, with 1.5 eV or more for holes, were 0.5 eV too low on average. About a fifth of the library was added after this comparison: most of its magnets, ordered alloys and semimetals, every crystal of over 24 atoms, and those with Pr, Nd or a noble gas. Eleven electron barriers with those metals, seven of them Cr's, were then 0.77 eV off, or 0.43 without Cr on BN, which was 2.2 eV too low. Three more were stopped unfinished.", "properties": {"electron barrier": {"bar": "missed, with an error in a change of substrate of 0.63 eV, against a bar of 0.40 and 1.31 for predicting no change", "least_change_taken_as_resolved": "0.65 eV"}, "hole barrier": {"bar": "missed, with an error in a change of substrate of 0.80 eV, against a bar of 0.40 and 1.71 for predicting no change", "least_change_taken_as_resolved": "0.8 eV"}}, "failed": {"a barrier's change between two metals on one substrate": "an error of 0.44 eV, against a bar of 0.40 and 0.38 for predicting no change", "work of separation": "an error in a change of 1.04 J/m², against a bar of 0.45 and 0.54 for predicting no change"}}, "known_limit": "Against measurements of liquid metals on crystals with a gap, this method's works of separation did worse than predicting no change. They are those of ideal, clean faces, and can be many times the measured ones, above all on diamond, SiC and nitrides. Where our DFT code holds a lanthanide's 4f shell in the core, it uses pslibrary's PAW files with an added f projector. That projector was set by agreement with VASP, so a repeat in VASP isn't wholly independent.", "warnings": ["The 4f electrons of Dy are held in the core, as for a trivalent atom, by pslibrary's PAW files with an added f projector that was set by agreement with VASP.", "Only those faces of Dy₂O₃ that have small cells were tried, so it may have one of lower energy.", "Nothing tests how far the two crystals would react in time, or whether this interface could be grown. Other faces, endings or oxygen contents can give very different values."], "caution": "Some of these results are doubtful; see the notes after them.", "substrate": {"formula": "Dy2O3", "space_group": "Ia-3", "lattice_lengths_A": [10.57, 10.57, 10.57], "face": "(110)", "cells_in_the_ending": 1, "outer_planes_before_relaxing": "Dy₃O₃, DyO₃ at 0.4 Å, DyO₃ at 1.9 Å, Dy₃O₂ at 2.2 Å", "on_the_relaxed_bare_face": "each element's outermost atom lies at a depth of 0.0 Å for O and 0.0 Å for Dy", "hse06_gap_eV": 5.49, "r2scan_rvv10_gap_without_spin_orbit_coupling_eV": 4.43, "spin_orbit_coupling_included": true, "bare_ionisation_energy_eV": 5.86, "bare_electron_affinity_eV": 0.37}, "film": {"formula": "Cu2SnTe3", "space_group": "Imm2", "lattice_lengths_A": [4.349, 12.919, 6.039], "face": "(010)", "cells_in_the_ending": 1, "outer_planes_before_relaxing": "CuTe, SnTe at 2.3 Å", "on_the_relaxed_bare_face": "each element's outermost atom lies at a depth of 0.0 Å for Te, 0.7 Å for Cu and 2.4 Å for Sn", "note": "The lattice lengths are the unstrained crystal's, and the bare levels the strained film's.", "bare_work_function_eV": 4.55}, "fit": "6 cells of Cu₂SnTe₃(010) on 2 of Dy₂O₃(110), with [20-1] along [001], in 158.0 Å² and 272 atoms; the film is strained by +1.1% and −0.8% in the plane and −0.1% along its normal", "values": {"electron_barrier_eV": 2.86, "hole_barrier_eV": 2.63, "work_of_separation_J_per_m2": 0.54, "shortest_distance_across_A": 1.92, "interface_dipole_eV": 1.32}, "standard_errors": {}, "definitions": {"electron_barrier_eV": "The substrate's conduction edge less the Fermi level.", "hole_barrier_eV": "The Fermi level less the substrate's valence edge.", "work_of_separation_J_per_m2": "The energy to part the interface into two relaxed slabs, with the film still strained.", "shortest_distance_across_A": "The shortest distance between an atom of the substrate and one of the film.", "interface_dipole_eV": "How far joining raises the film's levels against the substrate's, from where a common vacuum level puts them."}, "search": ["the learned potential PET-MAD, with D3's dispersion, relaxed 64 placings of 2 pairs of endings, and has a work of separation of 0.58 J/m² for this one", "Dy₂O₃ ends, before relaxing and in one cell of its face, in Dy₃O₃, DyO₃ at 0.4 Å, DyO₃ at 1.9 Å, Dy₃O₂ at 2.2 Å", "Cu₂SnTe₃ ends, before relaxing and in one cell of its face, in CuTe, SnTe at 2.3 Å", "the potential has no spin, and was given Y in place of Dy"], "other_endings": ["in the same DFT with Dy₂O₃ ending in DyO₃, Dy₃O₂ at 0.4 Å, O at 0.6 Å, Dy₃O₃ at 2.1 Å, which ranks 0.03 J/m² behind: electron barrier 2.89 eV, hole barrier 2.60 eV, dipole +1.09 eV and work of separation 0.52 J/m², with a bare ionisation energy of 6.06 eV for Dy₂O₃ and Cu–O nearest across (its joined cell's furthest atom, of Cu, moved 0.75 Å)"], "bonding": "shortest distance across 1.92 Å (Cu–O, the film's atom first); contacts within 1.17 times their covalent radii and 0.7 Å of both atoms' shortest: Cu–O 1.9 per nm² at 1.92–2.01 Å, Cu–Dy 1.3 per nm² at 3.08–3.37 Å, Te–Dy 5.7 per nm² at 3.14–3.78 Å", "structure": {"cell_A": [[6.102, 8.63, 0.0], [-12.205, 8.63, 0.0], [0.0, 0.0, 44.8]], "symbols": "O Dy O O Dy Dy O O Dy O Dy O O O Dy Dy O O O Dy O Dy O O Dy Dy O O Dy O Dy O O O Dy Dy O O O Dy O Dy O O Dy Dy O O Dy O Dy O O O Dy Dy O O O Dy O Dy O O Dy Dy O O Dy O Dy O O O Dy Dy O O O Dy O Dy O O Dy Dy O O Dy O Dy O O O Dy Dy O O O Dy O Dy O O Dy Dy O O Dy O Dy O O O Dy Dy O O O Dy O Dy O O Dy Dy O O Dy O Dy O O O Dy Dy O O O Dy O Dy O O Dy Dy O O Dy O Dy O O O Dy Dy O O O Dy O Dy O O Dy Dy O O Dy O Dy O O O Dy Dy O O O Dy O Dy O O Dy Dy O O Dy O Dy O O O Dy Dy O O O Dy Te Cu Sn Te Cu Te Te Cu Sn Te Cu Te Te Cu Sn Te Cu Te Te Cu Sn Te Cu Te Te Cu Sn Te Cu Te Te Cu Sn Te Cu Te Te Cu Sn Te Cu Te Te Cu Sn Te Cu Te Te Cu Sn Te Cu Te Te Cu Sn Te Cu Te Te Cu Sn Te Cu Te Te Cu Sn Te Cu Te", "substrate_atoms": 200, "positions_from_the_learned_potential_A": [[0.85, 4.25, 7.04], [-7.9, 8.84, 7.23], [-8.38, 10.96, 7.11], [-5.56, 14.55, 7.26], [1.54, 2.22, 7.41], [4.6, 6.52, 7.44], [2.44, 6.97, 7.3], [-3.71, 10.58, 7.61], [-1.24, 4.16, 7.59], [-9.94, 8.65, 7.65], [1.72, 5.34, 8.76], [5.24, 7.82, 8.99], [-6.96, 9.44, 9.06], [-8.17, 13.85, 9.03], [-7.8, 11.62, 9.15], [-1.71, 7.25, 9.07], [-5.61, 12.01, 9.29], [2.08, 3.1, 9.33], [-0.47, 5.39, 9.29], [-4.74, 9.89, 9.4], [-0.73, 8.53, 10.71], [4.37, 6.62, 10.83], [2.05, 6.43, 10.78], [-0.46, 2.31, 10.97], [-1.51, 4.32, 11.05], [-7.63, 8.63, 11.06], [-5.63, 14.96, 11.11], [-8.16, 10.84, 11.27], [-10.47, 10.65, 11.27], [-5.36, 8.7, 11.37], [-1.33, 7.41, 12.67], [-5.63, 11.86, 12.75], [-8.16, 14.2, 12.76], [-0.47, 5.25, 12.83], [1.72, 5.67, 12.91], [-4.38, 9.99, 12.91], [2.05, 3.46, 12.99], [0.85, 7.83, 13.07], [-11.35, 9.44, 13.08], [-7.82, 12.01, 13.15], [3.9, 8.62, 14.46], [-4.77, 13.08, 14.54], [-2.32, 6.71, 14.55], [-8.43, 10.47, 14.69], [4.58, 6.47, 14.78], [1.53, 2.16, 14.78], [-0.73, 2.48, 14.87], [2.32, 6.24, 15.01], [1.72, 8.49, 15.02], [-6.95, 12.95, 15.1], [-4.38, 9.57, 16.41], [2.2, 3.51, 16.48], [-0.85, 5.11, 16.49], [-11.21, 9.49, 16.57], [-1.72, 7.27, 16.65], [-7.82, 11.59, 16.65], [0.47, 7.7, 16.73], [5.11, 7.37, 16.8], [-6.58, 9.72, 16.81], [1.33, 5.53, 16.89], [-6.83, 12.86, 18.2], [1.33, 2.3, 18.28], [-4.05, 10.74, 18.29], [2.58, 6.61, 18.43], [-7.63, 8.63, 18.52], [-1.53, 4.32, 18.52], [-8.68, 10.65, 18.61], [-2.05, 6.52, 18.75], [-7.43, 14.96, 18.76], [0.73, 4.4, 18.84], [-7.43, 11.74, 20.15], [0.46, 7.53, 20.21], [-11.19, 9.9, 20.26], [-6.58, 9.56, 20.29], [-4.39, 9.99, 20.4], [1.73, 5.65, 20.39], [5.12, 7.79, 20.42], [-5.23, 12.16, 20.56], [-8.3, 13.75, 20.51], [-1.74, 7.68, 20.62], [0.94, 4.27, 22.0], [-7.81, 8.74, 22.02], [-8.47, 10.99, 21.99], [-5.37, 14.8, 22.16], [-10.69, 10.76, 22.32], [4.55, 6.47, 22.3], [2.32, 6.78, 22.31], [-3.78, 10.48, 22.54], [-1.35, 4.2, 22.62], [-10.0, 8.61, 22.66], [1.78, 5.22, 23.85], [5.3, 7.91, 23.79], [-6.78, 9.48, 23.78], [-8.21, 13.65, 23.79], [-7.77, 11.58, 24.0], [-1.67, 7.24, 24.05], [-5.63, 11.99, 24.08], [2.07, 3.01, 24.4], [-0.34, 5.6, 24.13], [-4.84, 9.94, 24.33], [-2.2, 12.88, 7.04], [1.26, 8.84, 7.23], [0.77, 10.96, 7.11], [-2.51, 5.92, 7.26], [-1.51, 10.85, 7.41], [-4.55, 6.52, 7.44], [-6.71, 6.97, 7.3], [-0.66, 1.95, 7.61], [-4.29, 12.79, 7.59], [-0.79, 8.65, 7.65], [-7.43, 5.34, 8.76], [-3.91, 7.82, 8.99], [2.19, 9.44, 9.06], [-5.12, 5.22, 9.03], [1.35, 11.62, 9.15], [-4.76, 15.88, 9.07], [-2.56, 3.38, 9.29], [-0.97, 11.73, 9.33], [-3.52, 14.02, 9.29], [-1.69, 1.25, 9.4], [-9.89, 8.53, 10.71], [-4.78, 6.62, 10.83], [-7.1, 6.43, 10.78], [-3.51, 10.94, 10.97], [-4.56, 12.95, 11.05], [1.52, 8.63, 11.06], [-2.58, 6.33, 11.11], [1.0, 10.84, 11.27], [-1.32, 10.65, 11.27], [3.79, 8.7, 11.37], [-10.48, 7.41, 12.67], [-2.58, 3.23, 12.75], [-5.11, 5.57, 12.76], [-3.53, 13.88, 12.83], [-7.43, 5.67, 12.91], [-1.33, 1.36, 12.91], [-1.0, 12.09, 12.99], [-8.3, 7.83, 13.07], [-2.2, 9.44, 13.08], [-4.77, 3.38, 13.15], [-5.25, 8.62, 14.46], [-1.72, 4.45, 14.54], [-5.38, 15.34, 14.55], [0.73, 10.47, 14.69], [-4.58, 6.47, 14.78], [-1.53, 10.79, 14.78], [-3.78, 11.11, 14.87], [-6.83, 6.24, 15.01], [-7.43, 8.49, 15.02], [-3.9, 4.32, 15.1], [-1.33, 0.94, 16.41], [-0.85, 12.14, 16.48], [-3.9, 13.74, 16.49], [-2.05, 9.49, 16.57], [-4.77, 15.9, 16.65], [1.33, 11.59, 16.65], [-8.68, 7.7, 16.73], [-4.05, 7.37, 16.8], [2.58, 9.72, 16.81], [-1.72, 14.16, 16.89], [-3.78, 4.23, 18.2], [-1.72, 10.93, 18.28], [-1.0, 2.11, 18.29], [-6.58, 6.61, 18.43], [1.53, 8.63, 18.52], [-4.58, 12.95, 18.52], [0.47, 10.65, 18.61], [-5.11, 15.15, 18.75], [-4.38, 6.33, 18.76], [-2.32, 13.03, 18.84], [-4.36, 3.12, 20.17], [-8.69, 7.54, 20.21], [-2.06, 9.86, 20.22], [2.59, 9.57, 20.29], [-1.32, 1.37, 20.39], [-7.42, 5.66, 20.39], [-4.05, 7.78, 20.47], [-2.17, 3.56, 20.57], [-5.23, 5.15, 20.56], [-4.79, 16.32, 20.61], [-2.17, 12.89, 21.93], [1.34, 8.74, 22.01], [0.73, 10.97, 21.97], [-2.39, 6.21, 22.26], [-1.51, 10.76, 22.29], [-4.64, 6.51, 22.35], [-6.87, 6.76, 22.34], [-0.73, 1.94, 22.5], [-4.38, 12.84, 22.55], [-0.85, 8.6, 22.62], [-1.33, 13.74, 23.83], [-3.85, 7.86, 24.34], [2.21, 9.41, 23.91], [-5.17, 5.04, 23.78], [1.31, 11.54, 24.05], [-4.83, 15.89, 24.02], [-2.59, 3.24, 24.11], [-0.94, 11.6, 24.19], [-3.44, 14.23, 24.19], [4.27, 9.8, 24.22], [-4.54, 8.45, 37.76], [1.2, 11.62, 37.03], [-4.09, 7.19, 35.36], [-1.44, 6.16, 35.31], [-0.98, 4.86, 33.13], [-4.59, 8.61, 33.01], [-1.54, 6.46, 31.24], [-4.01, 7.11, 30.98], [-5.1, 3.78, 28.99], [-4.42, 8.23, 28.62], [-4.16, 7.26, 26.16], [-5.32, 4.99, 26.52], [1.56, 4.14, 37.76], [-4.9, 15.93, 37.03], [2.01, 2.88, 35.36], [-7.54, 10.48, 35.31], [-7.08, 9.18, 33.13], [1.51, 4.3, 33.01], [-7.7, 10.82, 31.28], [-10.17, 11.42, 30.95], [-5.1, 16.47, 28.98], [1.67, 3.91, 28.59], [1.96, 2.79, 26.29], [-11.62, 9.24, 26.63], [-0.47, 9.89, 37.76], [-0.83, 4.42, 37.03], [-0.02, 8.63, 35.36], [2.63, 7.6, 35.31], [3.09, 6.3, 33.13], [-0.52, 10.05, 33.01], [2.55, 7.82, 31.13], [0.07, 8.44, 31.12], [-0.92, 4.94, 29.0], [-0.36, 9.94, 29.04], [0.25, 8.33, 27.24], [-1.72, 6.8, 27.14], [-6.57, 14.2, 37.76], [-6.93, 8.74, 37.03], [-6.13, 12.95, 35.36], [-3.47, 11.92, 35.31], [-3.01, 10.62, 33.13], [-6.63, 14.36, 33.01], [-3.62, 12.17, 31.18], [-6.1, 12.8, 31.05], [-7.02, 9.22, 29.15], [-6.53, 14.05, 28.81], [-5.85, 12.35, 27.03], [-7.75, 10.73, 26.99], [-2.5, 2.7, 37.76], [3.24, 5.86, 37.03], [4.05, 10.07, 35.36], [-11.61, 9.04, 35.31], [-5.05, 16.37, 33.13], [-2.56, 2.86, 33.01], [0.5, 0.74, 31.22], [4.1, 9.86, 31.1], [3.01, 6.43, 28.75], [-2.5, 2.57, 28.95], [4.23, 9.4, 27.26], [2.49, 7.77, 26.35], [-8.61, 7.01, 37.76], [-2.86, 10.18, 37.03], [-2.06, 14.38, 35.36], [-5.51, 4.73, 35.31], [1.05, 12.05, 33.13], [-8.66, 7.17, 33.01], [-5.61, 5.13, 31.32], [-2.02, 14.17, 31.11], [-3.07, 10.74, 28.87], [-8.53, 6.82, 28.91], [-1.64, 13.81, 27.14], [-3.43, 12.12, 26.52]], "relaxed_positions_A": [[0.85, 4.25, 7.04], [-7.9, 8.84, 7.23], [-8.38, 10.96, 7.11], [-5.56, 14.55, 7.26], [1.54, 2.22, 7.41], [4.6, 6.52, 7.44], [2.44, 6.97, 7.3], [-3.71, 10.58, 7.61], [-1.24, 4.16, 7.59], [-9.94, 8.65, 7.65], [1.72, 5.34, 8.76], [5.24, 7.82, 8.99], [-6.96, 9.44, 9.06], [-8.17, 13.85, 9.03], [-7.8, 11.62, 9.15], [-1.71, 7.25, 9.07], [-5.61, 12.01, 9.29], [2.08, 3.1, 9.33], [-0.47, 5.39, 9.29], [-4.74, 9.89, 9.4], [-0.73, 8.53, 10.71], [4.37, 6.62, 10.83], [2.05, 6.43, 10.78], [-0.46, 2.31, 10.97], [-1.51, 4.32, 11.05], [-7.63, 8.63, 11.06], [-5.63, 14.96, 11.11], [-8.16, 10.84, 11.27], [-10.47, 10.65, 11.27], [-5.36, 8.7, 11.37], [-1.33, 7.41, 12.67], [-5.63, 11.86, 12.75], [-8.16, 14.2, 12.76], [-0.47, 5.25, 12.83], [1.72, 5.67, 12.91], [-4.38, 9.99, 12.91], [2.05, 3.46, 12.99], [0.85, 7.83, 13.07], [-11.35, 9.44, 13.08], [-7.82, 12.01, 13.15], [3.9, 8.62, 14.46], [-4.77, 13.08, 14.54], [-2.32, 6.71, 14.55], [-8.43, 10.47, 14.69], [4.58, 6.47, 14.78], [1.53, 2.16, 14.78], [-0.73, 2.48, 14.87], [2.32, 6.24, 15.01], [1.72, 8.49, 15.02], [-6.95, 12.95, 15.1], [-4.38, 9.57, 16.41], [2.2, 3.51, 16.48], [-0.85, 5.11, 16.49], [-11.21, 9.49, 16.57], [-1.72, 7.27, 16.65], [-7.82, 11.59, 16.65], [0.47, 7.7, 16.73], [5.11, 7.37, 16.8], [-6.58, 9.72, 16.81], [1.33, 5.53, 16.89], [-6.83, 12.86, 18.2], [1.33, 2.3, 18.28], [-4.05, 10.74, 18.29], [2.58, 6.61, 18.43], [-7.63, 8.63, 18.52], [-1.53, 4.32, 18.52], [-8.68, 10.65, 18.61], [-2.05, 6.52, 18.75], [-7.43, 14.96, 18.76], [0.73, 4.4, 18.84], [-7.43, 11.74, 20.13], [0.45, 7.54, 20.21], [-11.2, 9.89, 20.25], [-6.58, 9.56, 20.29], [-4.4, 10.01, 20.39], [1.73, 5.66, 20.37], [5.12, 7.79, 20.42], [-5.24, 12.16, 20.58], [-8.31, 13.75, 20.51], [-1.75, 7.69, 20.6], [0.94, 4.27, 21.98], [-7.82, 8.74, 21.98], [-8.48, 10.98, 21.96], [-5.37, 14.8, 22.17], [-10.71, 10.75, 22.28], [4.54, 6.49, 22.28], [2.31, 6.78, 22.31], [-3.82, 10.52, 22.56], [-1.34, 4.2, 22.59], [-10.0, 8.61, 22.64], [1.78, 5.21, 23.81], [5.3, 7.94, 23.76], [-6.75, 9.51, 23.73], [-8.2, 13.63, 23.74], [-7.83, 11.55, 23.97], [-1.67, 7.24, 24.0], [-5.63, 12.04, 24.28], [2.08, 3.0, 24.35], [-0.34, 5.61, 24.1], [-4.82, 9.9, 24.34], [-2.2, 12.88, 7.04], [1.26, 8.84, 7.23], [0.77, 10.96, 7.11], [-2.51, 5.92, 7.26], [-1.51, 10.85, 7.41], [-4.55, 6.52, 7.44], [-6.71, 6.97, 7.3], [-0.66, 1.95, 7.61], [-4.29, 12.79, 7.59], [-0.79, 8.65, 7.65], [-7.43, 5.34, 8.76], [-3.91, 7.82, 8.99], [2.19, 9.44, 9.06], [-5.12, 5.22, 9.03], [1.35, 11.62, 9.15], [-4.76, 15.88, 9.07], [-2.56, 3.38, 9.29], [-0.97, 11.73, 9.33], [-3.52, 14.02, 9.29], [-1.69, 1.25, 9.4], [-9.89, 8.53, 10.71], [-4.78, 6.62, 10.83], [-7.1, 6.43, 10.78], [-3.51, 10.94, 10.97], [-4.56, 12.95, 11.05], [1.52, 8.63, 11.06], [-2.58, 6.33, 11.11], [1.0, 10.84, 11.27], [-1.32, 10.65, 11.27], [3.79, 8.7, 11.37], [-10.48, 7.41, 12.67], [-2.58, 3.23, 12.75], [-5.11, 5.57, 12.76], [-3.53, 13.88, 12.83], [-7.43, 5.67, 12.91], [-1.33, 1.36, 12.91], [-1.0, 12.09, 12.99], [-8.3, 7.83, 13.07], [-2.2, 9.44, 13.08], [-4.77, 3.38, 13.15], [-5.25, 8.62, 14.46], [-1.72, 4.45, 14.54], [-5.38, 15.34, 14.55], [0.73, 10.47, 14.69], [-4.58, 6.47, 14.78], [-1.53, 10.79, 14.78], [-3.78, 11.11, 14.87], [-6.83, 6.24, 15.01], [-7.43, 8.49, 15.02], [-3.9, 4.32, 15.1], [-1.33, 0.94, 16.41], [-0.85, 12.14, 16.48], [-3.9, 13.74, 16.49], [-2.05, 9.49, 16.57], [-4.77, 15.9, 16.65], [1.33, 11.59, 16.65], [-8.68, 7.7, 16.73], [-4.05, 7.37, 16.8], [2.58, 9.72, 16.81], [-1.72, 14.16, 16.89], [-3.78, 4.23, 18.2], [-1.72, 10.93, 18.28], [-1.0, 2.11, 18.29], [-6.58, 6.61, 18.43], [1.53, 8.63, 18.52], [-4.58, 12.95, 18.52], [0.47, 10.65, 18.61], [-5.11, 15.15, 18.75], [-4.38, 6.33, 18.76], [-2.32, 13.03, 18.84], [-4.36, 3.12, 20.15], [-8.7, 7.54, 20.2], [-2.08, 9.87, 20.22], [2.58, 9.57, 20.3], [-1.33, 1.37, 20.38], [-7.43, 5.67, 20.37], [-4.06, 7.79, 20.46], [-2.18, 3.56, 20.56], [-5.24, 5.15, 20.57], [-4.8, 16.32, 20.6], [-2.22, 12.92, 21.94], [1.33, 8.74, 21.99], [0.7, 10.98, 21.95], [-2.39, 6.22, 22.23], [-1.53, 10.77, 22.27], [-4.65, 6.52, 22.32], [-6.88, 6.77, 22.32], [-0.74, 1.95, 22.48], [-4.39, 12.85, 22.59], [-0.86, 8.62, 22.6], [-1.35, 13.76, 23.79], [-3.86, 7.85, 24.29], [2.22, 9.43, 23.89], [-5.19, 5.06, 23.78], [1.3, 11.55, 24.0], [-4.84, 15.91, 24.0], [-2.6, 3.27, 24.07], [-0.95, 11.63, 24.16], [-3.46, 14.23, 24.2], [4.28, 9.83, 24.21], [-4.48, 8.42, 37.7], [1.27, 11.59, 36.97], [-4.03, 7.17, 35.3], [-1.37, 6.14, 35.25], [-0.92, 4.84, 33.07], [-4.53, 8.59, 32.95], [-1.49, 6.45, 31.22], [-3.96, 7.06, 30.95], [-5.08, 3.8, 28.97], [-4.37, 8.18, 28.6], [-4.12, 7.21, 26.09], [-5.29, 4.97, 26.46], [1.63, 4.11, 37.7], [-4.84, 15.91, 36.97], [2.07, 2.85, 35.3], [-7.48, 10.45, 35.25], [-7.02, 9.15, 33.07], [1.57, 4.27, 32.95], [-7.63, 10.82, 31.27], [-10.11, 11.37, 30.92], [-5.13, 16.36, 28.95], [1.71, 3.86, 28.57], [2.04, 2.73, 26.24], [-11.59, 9.24, 26.62], [-0.41, 9.86, 37.7], [-0.77, 4.4, 36.97], [0.04, 8.61, 35.3], [2.69, 7.58, 35.25], [3.15, 6.27, 33.07], [-0.46, 10.02, 32.95], [2.64, 7.79, 31.09], [0.16, 8.4, 31.08], [-0.88, 4.95, 28.97], [-0.26, 9.91, 29.03], [0.36, 8.26, 27.27], [-1.68, 6.84, 27.13], [-6.51, 14.18, 37.7], [-6.87, 8.71, 36.97], [-6.06, 12.92, 35.3], [-3.41, 11.89, 35.25], [-2.95, 10.59, 33.07], [-6.56, 14.34, 32.95], [-3.56, 12.18, 31.18], [-6.04, 12.8, 30.89], [-6.97, 9.24, 29.12], [-6.37, 13.83, 28.48], [-5.72, 12.36, 26.25], [-7.68, 10.89, 27.04], [-2.44, 2.67, 37.7], [3.3, 5.84, 36.97], [4.11, 10.04, 35.3], [-11.55, 9.02, 35.25], [-4.99, 16.34, 33.07], [-2.49, 2.83, 32.95], [0.56, 0.71, 31.18], [4.16, 9.85, 31.02], [3.17, 6.34, 28.73], [-2.47, 2.58, 28.89], [4.26, 9.38, 27.26], [2.58, 7.71, 26.34], [-8.54, 6.99, 37.7], [-2.8, 10.15, 36.97], [-1.99, 14.36, 35.3], [-5.44, 4.7, 35.25], [1.12, 12.03, 33.07], [-8.6, 7.15, 32.95], [-5.57, 5.11, 31.3], [-1.97, 14.18, 31.02], [-3.0, 10.68, 28.93], [-8.51, 6.85, 28.84], [-1.6, 13.8, 27.15], [-3.24, 11.98, 26.54]], "largest_force_eV_per_A": 0.068}, "notes_on_the_results": {"warnings": ["Cu₂SnTe₃ has few states at its Fermi level, which its faces, strain or doping can therefore move, and it's calculated without spin–orbit coupling."]}, "run_times": ["structure search with the learned potential PET-MAD and D3 (272 atoms): 806 s on 16 vCPUs (AMD EPYC).", "r²SCAN+rVV10 potentials and edges of a bulk crystal in our DFT code (40 atoms): 9 s on 16 vCPUs (AMD EPYC).", "HSE06 band edges of a bulk crystal in our DFT code (40 atoms): 116 s on 60 vCPUs (AMD EPYC).", "r²SCAN+rVV10 relaxation of a slab in our DFT code, 5 runs (72 to 272 atoms): 134 to 2,789 s each on 16 vCPUs (AMD EPYC, Intel Xeon).", "r²SCAN+rVV10 single point of a slab in our DFT code, 2 runs (272 atoms): 371 to 596 s each on 60 vCPUs (AMD EPYC, Intel Xeon).", "r²SCAN+rVV10 single point of a slab in our DFT code, 3 runs (72 to 200 atoms): 123 to 299 s each on 16 vCPUs (AMD EPYC, Intel Xeon)."]}